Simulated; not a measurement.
{"property": "nucleation of a metal on a surface: a small cluster, flat against heaped", "metal": "Sb", "atoms": 3, "substrate": "Al(111)", "series": ["Sb clusters on Al(111), by the number of atoms", "Clusters of 3 atoms on Al(111), by the metal", "Clusters of 3 Sb atoms, by the substrate"], "slab": "The slab was cut from the bulk crystal, and its lowest 32 atoms are held. Its cell has 64 atoms.", "method": "Plane-wave PAW DFT, with a dipole correction, a 3×3 k-mesh and 0.15 eV of Gaussian smearing, from which the energies are extrapolated to none. r²SCAN+rVV10 (cutoff 450 eV) chose the structures. RPBE (420 eV) and PBEsol (420 eV) relaxed those again wherever they give a value, with no wider search. Each of these has its own lattice constant. In the DFT code each final energy had a search for lower electronic states with collinear spins, which doesn't try every magnetic order. There is no spin–orbit, zero-point or thermal term, and no vibrations were calculated. The free atom is in each method's lowest state, which needn't be the real atom's.", "search": "The learned potentials PET-MAD-S v1.6.0 and PET-OMat-S v1.0.0 (with D3) relaxed 200 random, grown and altered starts, and any that split or came within 4.3 Å of its periodic image was dropped. r²SCAN+rVV10 at 450 eV on a 2×2 k-mesh shifted off Γ began to relax 9 of their low structures, and went on with 3, of which 2 had the full settings. A potential also chose some of the relaxations' steps, but every structure here ends on DFT's own forces (at most 0.06 eV/Å, or 0.08 in the other relaxed methods).", "definitions": "A cluster is heaped if an atom sits on top of others, or stands over 1.2 Å above one and clearly further from the slab, so an upright one counts. Any other is called flat, and can be tilted, puckered or even three-dimensional. Either may be a saddle. One under which a bond of the slab has parted counts apart, as reacted. Reactions, alloying and defects weren't searched for. But for their difference, the energies are of the lower of flat and heaped, and a positive binding is a gain.", "known_errors": "This method missed our own marks against measurements. In r²SCAN+rVV10, dimers' binding on metals had a median error of 47% (0.09 eV; always guessing the measured median gives 34%), too strong in 6 of 14, with the right sign in 10 of 11 changes over 0.1 eV. Lone atoms' binding, nearly all on metals, had a median error of 26% (0.53 eV; always guessing the measured median gives 15%), too strong in 21 of 26, with the right sign in 48 of 62 changes over 0.1 eV. Whether the flat cluster of six is the lower gave the observed wetting in 50 of 59 pairs, and wrongly said 'wets' in 9 and 'does not wet' in 0, while guessing that metals alone are wetted gets 50. No nitride, silica or passivated face was among these. A search of twice the effort from another seed, on 25 random pairs of this sort, ended over 0.1 eV lower for 8 of 129 structures and as much higher for 1 (by at most 1.2 eV, or 11% of that one's binding against free atoms). It found 6 forms that the first hadn't, and missed 3. With a denser mesh (and a metal one layer thicker) or a wider sheet, the binding per atom of 12 clusters of four against free atoms moved by at most 0.09 eV (2%). Heaped less flat moved by at most 0.11 eV (10% of its mean size), but for one case whose new search missed the lowest heap, by 2.0 eV.", "energies_eV": {"binding per atom, against lone adatoms": {"r²SCAN+rVV10": -0.17, "RPBE": -0.18, "PBEsol": -0.12}, "binding of the last atom, against a lone adatom": {"r²SCAN+rVV10": -0.2, "RPBE": -0.19, "PBEsol": -0.11}, "binding per atom, against free atoms": {"r²SCAN+rVV10": 3.09, "RPBE": 2.66, "PBEsol": 3.44}}, "agreement_on_the_sign": {"binding per atom, against lone adatoms": "all 3 methods agree"}, "forms_not_found": {"heaped": "Of the heaped structures that r²SCAN+rVV10 followed, 1 became flat."}, "structures_in_r²SCAN+rVV10": {"surface_cell_ang": [[11.28, 0.0], [5.64, 9.77]], "flat": {"shape": "a line", "raised_atoms": 0, "distances_between_neighbours_ang": [3.11, 3.11], "each_atom's_nearest_in_the_slab_ang": ["Al 2.69, Al 2.70, Al 2.85", "Al 2.75, Al 2.85, Al 2.85", "Al 2.69, Al 2.70, Al 2.85"], "heights_over_the_clean_slab's_highest_atom_but_H_ang": [2.19, 2.37, 2.19], "largest_move_of_a_slab_atom_but_H_ang": 0.17, "atoms'_Hirshfeld_moments_muB": [0.0, 0.0, 0.0], "moment_of_the_cell_muB": 0.0, "work_function_eV": 4.39, "binding_within_the_cluster_lifted_off_and_frozen_eV": 2.39, "binding_of_that_frozen_cluster_to_the_slab_eV": 6.89, "distance_to_its_periodic_image_ang": 5.1, "atoms_from_its_middle_ang": ["Sb -1.55 2.69 -0.06", "Sb -0.01 -0.01 0.12", "Sb 1.56 -2.69 -0.06"], "nearest_slab_atoms_ang": ["Al -2.79 1.66 -2.21", "Al 0.04 -3.25 -2.21", "Al -1.22 4.24 -2.25", "Al 3.06 -3.18 -2.25", "Al -1.35 -0.78 -2.15", "Al 1.63 -0.70 -2.10", "Al 0.21 1.76 -2.11"]}}, "lone_adatom": {"binding_against_the_free_atom_eV": {"r²SCAN+rVV10": 3.26, "RPBE": 2.84, "PBEsol": 3.56}, "in_r²SCAN+rVV10": {"each_atom's_nearest_in_the_slab_ang": ["Al 2.68, Al 2.69, Al 2.69"], "heights_over_the_clean_slab's_highest_atom_but_H_ang": [2.11], "largest_move_of_a_slab_atom_but_H_ang": 0.13, "atoms'_Hirshfeld_moments_muB": [0.0], "moment_of_the_cell_muB": 0.0, "work_function_eV": 4.32}}, "free_atom's_unpaired_electrons": {"r²SCAN+rVV10": 3.0, "RPBE": 3.0, "PBEsol": 3.0}, "clean_slab_in_r²SCAN+rVV10": {"work_function_eV": 4.14}, "other_runs": "Those of the lone adatom, the clean slab and the other references are in this pair's record of two atoms, and each smaller cluster's in its own.", "run_times": ["search for a cluster's structures on the learned potential PET-MAD-S v1.6.0 (67 atoms): 401 s on 8 vCPUs (Intel Xeon).", "search for a cluster's structures on the learned potential PET-OMat-S v1.0.0 (67 atoms): 253 s on 8 vCPUs (AMD EPYC).", "r²SCAN+rVV10 points of a first look at a cluster (first steps chosen on PET-MAD-S v1.6.0, corrected to them), in the DFT code, 6 runs (67 atoms): 16 to 30 s each on one H100.", "r²SCAN+rVV10 points of a first look at a cluster (first steps chosen on PET-OMat-S v1.0.0, corrected to them), in the DFT code, 3 runs (67 atoms): 14 to 25 s each on one H100.", "r²SCAN+rVV10 points that relax a cluster (first steps chosen on PET-MAD-S v1.6.0, corrected to them), in the DFT code (67 atoms): 16 s on one H100.", "r²SCAN+rVV10 points that relax a cluster, with the search for lower states (first steps chosen on PET-MAD-S v1.6.0, corrected to them), in the DFT code, 2 runs (67 atoms): 23 to 43 s each on one H100.", "r²SCAN+rVV10 points that relax a cluster, with the search for lower states, in the DFT code (67 atoms): 14 s on one H100.", "RPBE points that relax a cluster, with the search for lower states (first steps chosen on PET-MAD-S v1.6.0, corrected to them), in the DFT code (67 atoms): 21 s on one H100.", "PBEsol points that relax a cluster, with the search for lower states (first steps chosen on PET-MAD-S v1.6.0, corrected to them), in the DFT code (67 atoms): 29 s on one H100.", "r²SCAN+rVV10 single points of a cluster lifted off its slab, with the search for lower states, in the DFT code (3 atoms): 10 s on one H100."]}